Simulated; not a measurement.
{"series": "Core-level shifts of Si in hexagonal La₂O₃", "what_changes": "its site, its partner and the charge", "about": "These values are gathered from the members' own records, and the series may have further members that aren't given here. A pair of members is compared in the methods that have both. The methods disagree on it if two put it in opposite orders, each by more than any stated margin, and it's otherwise too close to tell if one is within that margin. Signs are counted likewise. A percentage is null where the mean size is within the margin. Agreement between methods doesn't show that they're right.", "quantities": [{"quantity": "its Si 2p shift, against the line of Si_La(+1) in the same crystal, in eV", "methods_and_checks": ["Each is a ΔSCF shift in VASP, with a whole core hole, on r²SCAN's structure in a cell of 120 sites, and is positive for a higher binding energy. A small v is a vacancy. This method missed its lab check: r²SCAN's shifts of hosts' atoms were a mean 56% off those measured for the same bonds at surfaces, at interfaces and in films, mostly too large at charged defects and too small at neutral ones, and its shifts of guests were 89% off. That of Si–H in silicon had the wrong sign, and no metal's line was checked. In our tests on a few gas molecules, the frozen core of this PAW file for Si made Si 2p shifts about 10% larger than all-electron ΔSCF's in PySCF with bonds to F or Cl, and about 20% with bonds to O."], "members": [{"member": "Al_La–Si_La(-1)", "note": "The Si has 3 O at 1.72 to 1.79 Å.", "r²SCAN": -1.61, "HSE06": -1.57, "PBEsol": -1.37}, {"member": "F_O–Si_La(+2)", "note": "The Si has 4 O at 1.65 to 1.68 Å. The site of O that holds F is of kind 1 of 2, which has 6 La at 2.73 Å in the perfect crystal.", "r²SCAN": 0.09, "HSE06": 0.1, "PBEsol": 0.09}, {"member": "F_O–Si_La(0)", "note": "The Si has 3 O at 1.72 to 1.82 Å. The site of O that holds F is of kind 2 of 2, which has 4 La at 2.37 to 2.45 Å in the perfect crystal.", "r²SCAN": -1.6, "HSE06": -1.56, "PBEsol": -1.35}, {"member": "Ge_La–Si_La(0)", "note": "The Si has 4 O at 1.64 to 1.67 Å.", "r²SCAN": -0.36, "HSE06": -0.37, "PBEsol": -0.34}, {"member": "Hf_La–Si_La(+2)", "note": "The Si has 4 O at 1.63 to 1.68 Å.", "r²SCAN": 0.04, "HSE06": 0.05, "PBEsol": 0.04}, {"member": "N_O–Si_La(+2)", "note": "The Si has 3 O at 1.65 to 1.67 Å and 1 N at 1.77 Å. The empty site of O is of kind 2 of 2, which has 4 La at 2.37 to 2.45 Å in the perfect crystal.", "r²SCAN": -0.15, "HSE06": -0.14, "PBEsol": -0.11}, {"member": "N_O–Si_La(-2)", "note": "The Si has 2 O at 1.76 Å, 1 N at 1.81 Å and 4 La at 3.20 to 3.25 Å. The site of O that holds N is of kind 1 of 2, which has 6 La at 2.73 Å in the perfect crystal.", "r²SCAN": -2.45, "HSE06": -2.45, "PBEsol": -2.12}, {"member": "N_O–Si_La(0)", "note": "The Si has 3 O at 1.68 to 1.71 Å, 1 N at 1.71 Å and 1 La at 3.19 Å. The site of O that holds N is of kind 2 of 2, which has 4 La at 2.37 to 2.45 Å in the perfect crystal.", "r²SCAN": -0.75, "HSE06": -0.76, "PBEsol": -0.67}, {"member": "Si_La(-1)", "note": "The Si has 3 O at 1.72 to 1.82 Å.", "r²SCAN": -1.69, "HSE06": -1.65, "PBEsol": -1.43}, {"member": "Si_La–H_i(+2)", "note": "The Si has 4 O at 1.65 to 1.67 Å.", "r²SCAN": 0.11, "HSE06": 0.11, "PBEsol": 0.11}, {"member": "Si_La–H_i(-2)", "note": "The Si has 3 O at 1.71 to 1.81 Å and 1 La at 3.22 Å.", "r²SCAN": -1.78, "HSE06": -1.74, "PBEsol": -1.52}, {"member": "Si_La–H_i(0)", "note": "The Si has 4 O at 1.65 to 1.68 Å.", "r²SCAN": -0.05, "HSE06": -0.05, "PBEsol": -0.05}, {"member": "Si_La–O_i(-1)", "note": "The Si has 4 O at 1.63 to 1.68 Å. The empty site of O is of kind 2 of 2, which has 4 La at 2.37 to 2.45 Å in the perfect crystal.", "r²SCAN": -0.55, "HSE06": -0.57, "PBEsol": -0.51}, {"member": "Si_La–Si_La(0), its first Si", "note": "The Si has 3 O at 1.72 to 1.81 Å and 1 La at 3.23 Å.", "r²SCAN": -1.64, "HSE06": -1.61, "PBEsol": -1.38}, {"member": "Si_La–Si_La(0), its second Si", "note": "The Si has 4 O at 1.64 to 1.67 Å.", "r²SCAN": -0.38, "HSE06": -0.41, "PBEsol": -0.36}, {"member": "Si_La–Sr_La(-2)", "note": "The Si has 3 O at 1.71 to 1.82 Å.", "r²SCAN": -1.78, "HSE06": -1.75, "PBEsol": -1.52}, {"member": "Si_La–Sr_La(0)", "note": "The Si has 4 O at 1.65 to 1.67 Å.", "r²SCAN": -0.15, "HSE06": -0.16, "PBEsol": -0.14}, {"member": "Si_La–Y_La(+1)", "note": "The Si has 4 O at 1.64 to 1.68 Å.", "r²SCAN": -0.04, "HSE06": -0.04, "PBEsol": -0.03}, {"member": "Si_La–Zr_La(+2)", "note": "The Si has 4 O at 1.63 to 1.68 Å.", "r²SCAN": 0.04, "HSE06": 0.04, "PBEsol": 0.04}, {"member": "Si_La–v_La(-2)", "note": "The Si has 4 O at 1.64 to 1.67 Å.", "r²SCAN": -0.5, "HSE06": -0.52, "PBEsol": -0.48}, {"member": "Si_La–v_O(+1)", "note": "The Si has 3 O at 1.71 to 1.74 Å. The empty site of O is of kind 2 of 2, which has 4 La at 2.37 to 2.45 Å in the perfect crystal.", "r²SCAN": -1.25, "HSE06": -1.23, "PBEsol": -1.05}, {"member": "Si_La–v_O(+3)", "note": "The Si has 4 O at 1.66 to 1.68 Å. The empty site of O is of kind 1 of 2, which has 6 La at 2.73 Å in the perfect crystal. The empty site of O is of kind 2 of 2, which has 4 La at 2.37 to 2.45 Å in the perfect crystal.", "r²SCAN": 0.17, "HSE06": 0.17, "PBEsol": 0.16}], "agreement": {"margin": 0.1, "all methods": {"on_each_member's_sign": {"agree": 17, "disagree": 0, "too_close_to_tell": 5}, "on_each_pair's_order": {"agree": 203, "disagree": 0, "too_close_to_tell": 28}}, "HSE06 against r²SCAN": {"on_each_member's_sign": {"agree": 17, "disagree": 0, "too_close_to_tell": 5}, "on_each_pair's_order": {"agree": 203, "disagree": 0, "too_close_to_tell": 28}, "mean_difference": 0.00773, "mean_absolute_difference_as_percent_of_the_mean_size": 2.2, "mean_absolute_difference_in_changes_between_members_as_percent_of_their_mean_size": 2.7}, "PBEsol against r²SCAN": {"on_each_member's_sign": {"agree": 17, "disagree": 0, "too_close_to_tell": 5}, "on_each_pair's_order": {"agree": 203, "disagree": 0, "too_close_to_tell": 28}, "mean_difference": 0.104, "mean_absolute_difference_as_percent_of_the_mean_size": 13.4, "mean_absolute_difference_in_changes_between_members_as_percent_of_their_mean_size": 14.2}}}]}